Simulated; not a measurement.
{"formula": "LaAuBi", "space_group": "P6_3/mmc", "property": "plasma frequency and Fermi velocity", "method": {"name": "r²SCAN+rVV10", "program": "The DFT code and BoltzTraP2 26.3.1", "known_error": "In our tests on 28 metals, its plasma frequencies missed the measured ones by 13% in the median and were mostly too high, most of all in the magnets Fe and FeSn, at 1.7 and 2.6 times the measured."}, "notes": ["BoltzTraP2 interpolated the bands from 6396 irreducible k-points. The sums over the Fermi surface are at 300 K, without spin–orbit coupling. The plasma frequency is Drude's, unscreened. All electrons are taken to have one mean free path λ, which isn't calculated. Correlations that make electrons heavier are left out."], "caution": "Some of these results are doubtful; see the notes after them.", "structure": {"cell": {"a": 4.763, "c": 17.158}, "sites": [["La", "2a", 0, 0, 0], ["La", "2b", 0, 0, 0.25], ["Au", "4f", "1/3", "2/3", 0.1662], ["Bi", "4f", "1/3", "2/3", 0.6091]], "relaxed_in": "r²SCAN+rVV10", "starting_structure": "a guess, made by putting other elements into another crystal's structure, and relaxing or resizing it with learned potentials"}, "values": {"plasma_frequency_eV": 0.99, "rms_fermi_velocity_1e5_m_per_s": 5.17, "resistivity_times_mean_free_path_1e-16_ohm_m2": 277, "lowest_plasma_frequency_eV": 0.83, "highest_plasma_frequency_eV": 1.06, "resistivity_times_mean_free_path_along_best_axis_1e-16_ohm_m2": 254, "resistivity_times_mean_free_path_along_worst_axis_1e-16_ohm_m2": 340}, "ground_state": {"method": "r²SCAN+rVV10", "program": "dft", "energy_above_hull_meV_per_atom": 30, "magnetic_order": "none"}, "notes_on_the_results": {"notes": ["The plasma frequency is 1.06 eV in the ab plane and 0.83 along c, with a root mean square of 0.99. On their own k-mesh, these sums have 0.039 states per eV and atom at the Fermi level.", "The resistivity times λ is 254 × 10⁻¹⁶ Ω m² in the ab plane and 340 along c, with a harmonic mean of 277.", "In this method it has few carriers, whose number rests on a slight overlap of the bands, so these figures are only rough."]}, "run_times": {"this_property": ["r²SCAN+rVV10 single point with band energies, 20 runs (12 atoms, 192 k-points): from 9 s (bands at 28 k-points) to 80 s (bands at 1,066 k-points) on 16 vCPUs (AMD EPYC), summing to 14 min.", "BoltzTraP2, band interpolation and Boltzmann transport, 6 runs (12 atoms): from 3 s (6 bands, 28 irreducible k-points) to 45 s (7 bands, 2,168 irreducible k-points) on 4 vCPUs (AMD EPYC), summing to 65 s.", "BoltzTraP2, band interpolation and Boltzmann transport (12 atoms, 10 bands, 6,396 irreducible k-points): 4.5 min on 32 vCPUs (AMD EPYC).", "Together these used 6.2 vCPU-hours."]}}